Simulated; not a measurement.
{"film": "RhSi", "space_group": "Pnma (62)", "method": "Exact exchange with the random phase approximation (RPA) on PBEsol's orbitals, in our DFT code, on rev-vdW-DF2's structures, with a screening cutoff of 400 eV whose convergence wasn't tested. Fermi–Dirac smearing of 0.1 eV is roughly taken out by the mean of the energy and the free energy, which wasn't tested against narrower widths. The RPA's values haven't been checked against measurements. The functionals beside it: Plane-wave PAW DFT in our DFT code, with no Hubbard U or spin–orbit coupling. rev-vdW-DF2 made the structures, and the other functionals are single points on those. Each energy had a search for lower electronic states, and is extrapolated to no smearing. optB88-vdW is close kin to rev-vdW-DF2, so their agreement shows little, and RPBE has no dispersion, which leaves layered and molecular crystals strained or unbound. VASP repeats three of the functionals on the same structures and meshes, at 600 eV, with its GW datasets for the transition metals, as the lower of runs with and without spin.", "static_energy_of_formation_from_the_solid_elements_in_eV_an_atom": {"by_mesh": [{"k_meshes": {"RhSi": "4×7×4", "Rh": "10×10×10", "Si": "7×7×7"}, "RPA": -0.797}, {"k_meshes": {"RhSi": "5×9×5", "Rh": "12×12×12", "Si": "9×9×9"}, "RPA": -0.799}, {"k_meshes": {"RhSi": "6×11×6", "Rh": "15×15×15", "Si": "11×11×11"}, "RPA": -0.798}], "functionals": {"rev-vdW-DF2": -0.78, "r²SCAN+rVV10": -0.848, "optB88-vdW": -0.715, "RPBE": -0.793}, "functionals_in_VASP": {"rev-vdW-DF2": -0.792, "r²SCAN+rVV10": -0.845, "optB88-vdW": -0.718}}, "VASP's_as_a_percentage_of_dft's": {"rev-vdW-DF2": 101.5, "r²SCAN+rVV10": 99.6, "optB88-vdW": 100.4}, "functionals_as_percentages_of_the_RPA_on_its_finest_mesh": {"rev-vdW-DF2": 98, "r²SCAN+rVV10": 106, "optB88-vdW": 90, "RPBE": 99}, "structure_in_rev-vdW-DF2": {"cell": {"a_Å": 5.57, "b_Å": 3.107, "c_Å": 6.393, "alpha": 90.0, "beta": 90.0, "gamma": 90.0}, "fractional_positions": "Si 0.6854 0.2500 0.9427; Si 0.3146 0.7500 0.0573; Si 0.1854 0.2500 0.5573; Si 0.8146 0.7500 0.4427; Rh 0.5025 0.2500 0.2975; Rh 0.4975 0.7500 0.7025; Rh 0.0025 0.2500 0.2025; Rh 0.9975 0.7500 0.7975"}, "run_times": ["the RPA on PBEsol's orbitals, in our DFT code, 4 runs (1 to 8 atoms): 15 to 19 s each on one H200.", "the RPA on PBEsol's orbitals, in our DFT code, 5 runs (1 to 2 atoms): 8 to 10 s each on one H100."]}